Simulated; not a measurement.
{"formula": "RaCuCmSe3", "space_group": "Cmcm", "property": "magnetic ground state among collinear orders", "method": {"name": "r²SCAN+rVV10", "program": "dft", "known_error": "On compounds of Ce, Yb and the actinides in our tests, it told rightly whether a magnet has a net moment or is an antiferromagnet in 29 of 41, and gave moments to 30 of 43 that have no magnetic order."}, "notes": ["The moments are spins alone, and a site's is that within a sphere whose radius is about 0.4 of its atom's shortest bond.", "The values with spin–orbit coupling rest on a further run, with no atom moved and the spins started along c. All the others leave it out.", "Nearly all the compounds of Cm and Ra from which the hull is built are copies of like elements' compounds, so a missing competing phase is likelier than usual.", "The gap in r²SCAN+rVV10 is typically 20 to 30% too narrow, by our tests.", "With spin–orbit coupling a gap in r²SCAN+rVV10 is usually too narrow, so it needn't be nearer the real one than the gap without."], "caution": "Some of these results are doubtful; see the notes after them.", "values": {"magnetic_order": "antiferromagnetic", "kind_of_order_is_decided_in_this_method": true, "net_moment_μB_per_formula_unit": 0.0, "site_moments_μB": {"Cm": [6.7, -6.7]}, "with_spin_orbit": {"sizes_of_spin_moments_μB": {"Cm": 6.53}}, "without_it_on_the_same_k_points": {"sizes_of_spin_moments_μB": {"Cm": 6.7}}, "list_of_orders": [{"order": "the ground state's order (spins opposed in all of the Cm–Cm pairs at 4.23 Å, all at 5.40 Å and half at 7.42 Å)", "energy_meV_per_magnetic_atom": -5.7}, {"order": "spins opposed in all of the Cm–Cm pairs at 4.23 Å, half at 5.40 Å and half at 7.42 Å", "energy_meV_per_magnetic_atom": -4.7}, {"order": "spins opposed in all of the Cm–Cm pairs at 4.23 Å, none at 5.40 Å and half at 7.42 Å", "energy_meV_per_magnetic_atom": -3.5}, {"order": "spins opposed in none of the Cm–Cm pairs at 4.23 Å, all at 5.40 Å and all at 7.42 Å", "energy_meV_per_magnetic_atom": -3.2}, {"order": "parallel spins", "energy_meV_per_magnetic_atom": 0}]}, "structure": {"cell": {"a": 4.227, "b": 14.231, "c": 10.803}, "sites": [["Ra", "4c", 0, 0.2559, 0.25], ["Cu", "4c", 0, 0.5347, 0.25], ["Cm", "4a", 0, 0, 0], ["Se", "4c", 0, 0.9364, 0.25], ["Se", "8f", 0, 0.3662, 0.5633]], "relaxed_in": "r²SCAN+rVV10", "starting_structure": "a guess, made by putting other elements into another crystal's structure, with its cell estimated from like compounds, by learned potentials and a fit to DFT's volumes"}, "ground_state": {"method": "r²SCAN+rVV10", "program": "dft", "energy_above_hull_meV_per_atom": 0}, "notes_on_the_results": {"notes": ["By their coarse meshes of k-points, the list's energies can be several meV off.", "Spins are opposed in all of the Cm–Cm pairs at 4.23 Å and in all at 5.40 Å. The spins form alternating (112) layers, 3.2 Å apart. The pairs that Se bridges at over 140° are Cm–Se–Cm at 5.40 Å (143°), all opposed.", "This is the lowest state found from nine collinear starts. The list's distances and energies, per Cm, are from rougher runs with fewer k-points, on the structure relaxed from parallel spins. With the full k-points, and relaxed only where that promised a gain, this state lies 5.2 meV per Cm below parallel spins. Relaxing this order promised next to no gain, so its structure is the one to which the parallel start relaxed. The list leaves out further states, from −3.2 up.", "The ground state's band edges weren't searched for again with spin–orbit coupling, so its gap with that may be too wide."]}}